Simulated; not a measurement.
{"series": "Slip in zinc-blende AlP", "what_changes": "the fault or slip", "about": "These values are gathered from the members' own records, and the series may have further members that aren't given here. A pair of members is compared in the methods that have both. The methods disagree on it if two put it in opposite orders, each by more than any stated margin, and it's otherwise too close to tell if one is within that margin. Signs are counted likewise. A percentage is null where the mean size is within the margin. Agreement between methods doesn't show that they're right.", "quantities": [{"quantity": "the highest energy on the straight path, in mJ/m²", "methods_and_checks": ["r²SCAN relaxed a member in the DFT code, with plane waves and PAW, and any other functional is a single point on that structure, scaled to its own volume but for HSE06 and TASK. The energy of slip hasn't been checked against measurements."], "members": [{"member": "slip by 1/2[1 -1 0] on (1 1 0)", "r2SCAN": 1791.0, "HSE06": 1774.0, "PBEsol": 1501.0, "LDA": 1546.0}, {"member": "slip by 1/2[1 -1 0] on (1 1 1), in the glide set", "r2SCAN": 4408.0, "HSE06": 4514.0, "PBEsol": 4144.0, "LDA": 4246.0}, {"member": "slip by 1/2[1 -1 0] on (1 1 1), in the shuffle set", "r2SCAN": 1409.0, "HSE06": 1396.0, "PBEsol": 1163.0, "LDA": 1197.0}, {"member": "slip by 1/2[1 1 0] on (0 0 1)", "r2SCAN": 2790.0, "HSE06": 2804.0, "PBEsol": 2346.0, "LDA": 2412.0}, {"member": "slip by 1/6[1 1 -2] on (1 1 1), in the glide set", "r2SCAN": 1472.0, "HSE06": 1481.0, "PBEsol": 1424.0, "LDA": 1465.0}, {"member": "slip by 1/6[1 1 -2] on (1 1 1), in the glide set, beside an intrinsic fault, as in twinning", "r2SCAN": 1483.0, "HSE06": 1490.0, "PBEsol": 1429.0, "LDA": 1470.0}], "agreement": {"margin": 5.0, "all methods": {"on_each_member's_sign": {"agree": 6, "disagree": 0}, "on_each_pair's_order": {"agree": 14, "disagree": 0, "too_close_to_tell": 1}}, "HSE06 against r2SCAN": {"on_each_member's_sign": {"agree": 6, "disagree": 0}, "on_each_pair's_order": {"agree": 15, "disagree": 0}, "mean_difference": 17.7, "mean_absolute_difference_as_percent_of_the_mean_size": 1.2, "mean_absolute_difference_in_changes_between_members_as_percent_of_their_mean_size": 3.6}, "PBEsol against r2SCAN": {"on_each_member's_sign": {"agree": 6, "disagree": 0}, "on_each_pair's_order": {"agree": 14, "disagree": 0, "too_close_to_tell": 1}, "mean_difference": -224.0, "mean_absolute_difference_as_percent_of_the_mean_size": 10.1, "mean_absolute_difference_in_changes_between_members_as_percent_of_their_mean_size": 14.1}, "LDA against r2SCAN": {"on_each_member's_sign": {"agree": 6, "disagree": 0}, "on_each_pair's_order": {"agree": 14, "disagree": 0, "too_close_to_tell": 1}, "mean_difference": -170.0, "mean_absolute_difference_as_percent_of_the_mean_size": 7.6, "mean_absolute_difference_in_changes_between_members_as_percent_of_their_mean_size": 13.5}}}, {"quantity": "the highest energy on the path that relaxes sideways, in mJ/m²", "methods_and_checks": ["r²SCAN relaxed a member in the DFT code, with plane waves and PAW, and any other functional is a single point on that structure, scaled to its own volume but for HSE06 and TASK. The energy of slip hasn't been checked against measurements."], "members": [{"member": "slip by 1/2[1 -1 0] on (1 1 0)", "r2SCAN": 1734.0, "HSE06": 1715.0, "PBEsol": 1404.0, "LDA": 1448.0}, {"member": "slip by 1/2[1 -1 0] on (1 1 1), in the glide set", "r2SCAN": 1472.0, "HSE06": 1481.0, "PBEsol": 1423.0, "LDA": 1463.0}, {"member": "slip by 1/2[1 -1 0] on (1 1 1), in the shuffle set", "r2SCAN": 1277.0, "HSE06": 1260.0, "PBEsol": 1027.0, "LDA": 1058.0}], "agreement": {"margin": 5.0, "all methods": {"on_each_member's_sign": {"agree": 3, "disagree": 0}, "on_each_pair's_order": {"agree": 2, "disagree": 1}}, "HSE06 against r2SCAN": {"on_each_member's_sign": {"agree": 3, "disagree": 0}, "on_each_pair's_order": {"agree": 3, "disagree": 0}, "mean_difference": -9.0, "mean_absolute_difference_as_percent_of_the_mean_size": 1.0, "mean_absolute_difference_in_changes_between_members_as_percent_of_their_mean_size": 6.1}, "PBEsol against r2SCAN": {"on_each_member's_sign": {"agree": 3, "disagree": 0}, "on_each_pair's_order": {"agree": 2, "disagree": 1}, "mean_difference": -210.0, "mean_absolute_difference_as_percent_of_the_mean_size": 14.0, "mean_absolute_difference_in_changes_between_members_as_percent_of_their_mean_size": 61.5}, "LDA against r2SCAN": {"on_each_member's_sign": {"agree": 3, "disagree": 0}, "on_each_pair's_order": {"agree": 2, "disagree": 1}, "mean_difference": -171.0, "mean_absolute_difference_as_percent_of_the_mean_size": 11.5, "mean_absolute_difference_in_changes_between_members_as_percent_of_their_mean_size": 60.6}}}]}